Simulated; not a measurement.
{"formula": "La2Ni5Pt5", "space_group": "Pmmm", "property": "altermagnetism and spin splitting", "method": {"name": "r²SCAN", "program": "dft", "known_error": "Its classing of a given order agreed with a second analysis for all 137 antiferromagnets in our tests, so it is as sure as the calculated order and structure."}, "notes": ["The values leave out spin–orbit coupling.", "The remaining notes are on the crystal's structure and ground state.", "r²SCAN can give a metal moments that are too large, or that the real one lacks, and can choose the wrong order."], "caution": "The crystal's structure or ground state is in some doubt; see the notes after the results.", "structure": {"cell": {"a": 4.054, "b": 5.381, "c": 8.985}, "sites": [["La", "1a", 0, 0, 0], ["La", "1g", 0, 0.5, 0.5], ["Ni", "1d", 0.5, 0, 0.5], ["Ni", "2q", 0, 0, 0.3501], ["Ni", "2r", 0, 0.5, 0.168], ["Pt", "1f", 0.5, 0.5, 0], ["Pt", "4v", 0.5, 0.2481, 0.2593]], "relaxed_in": "r²SCAN", "starting_structure": "a guess, made by putting other elements into another crystal's structure, and relaxing or resizing it with learned potentials"}, "values": {"is_altermagnet": false, "largest_spin_moment_within_a_sphere_μB": 0.64}, "ground_state": {"method": "r²SCAN", "program": "dft", "energy_above_hull_meV_per_atom": 2, "magnetic_order": "antiferromagnetic", "kind_of_order_is_decided_in_this_method": false}, "notes_on_the_results": {"notes": ["In the calculated order, spins are parallel out to 2.69 Å, and opposed in all of the Ni3–Ni3 pairs at 3.02 Å and in none of the Ni2–Ni3 pairs at 3.15 Å. An element's sites are numbered as they come in the structure. The real crystal's pattern can be another.", "It isn't an altermagnet, since a translation takes one spin's atoms to the other's, which makes the two spins' bands the same at every k-point. None of the orders that were searched is one.", "The remaining notes are on the crystal's structure and ground state.", "The magnetic order is undecided, since the lowest states are too close to rank with confidence."]}}